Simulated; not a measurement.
{"series": "Selective deposition: each precursor on a layer of EtOH [ethanol] on amorphous Ta₂O₅ with 4.7 OH per nm²", "what_changes": "the precursor", "about": "These values are gathered from the members' own records, and the series may have further members that aren't given here. A pair of members is compared in the methods that have both. The methods disagree on it if two put it in opposite orders, each by more than any stated margin, and it's otherwise too close to tell if one is within that margin. Signs are counted likewise. A percentage is null where the mean size is within the margin. Agreement between methods doesn't show that they're right.", "quantities": [{"quantity": "the whole precursor's adsorption energy on the full layer, in eV", "methods_and_checks": ["Plane-wave PAW DFT on slabs in the DFT code. Learned potentials proposed the structures, r²SCAN+rVV10 converged them, and any other method is a single point on those. Energies have no zero-point terms. Each member has the fastest of its searched reactions, by transition-state theory at 250 °C and 10 Pa, so the sort can change along the series. A product can fall back until its by-product leaves, or until a further step uses it up, which is assumed to take a second. An H atom that splits off an arriving molecule on a metal is assumed not to return. The layer is one packing in a small periodic cell, on an ideal slab, and a missing molecule repeats in every cell. A real layer has a range of gaps, and boundaries and dirt, and can spread aside to make room. A co-reactant can also change it, as by hydrolysing a silane's remaining ligands. So these numbers don't say whether a real film grows. No barrier in a layer has been checked against a measurement. Forty cases on layers were searched again, from another seed and with twice the effort. In r²SCAN+rVV10, 76 bound states moved by 0.06 eV on average (5% of the binding), and three were lower by 0.2 to 0.9 eV. 126 reactions' tops moved by 0.15 eV (13% of their mean distance from the gas's level): 12 were lower by 0.2 to 1.3 eV, and 14 higher by 0.2 to 1.0. So the fastest rate at 250 °C moved over a hundredfold on 17 of 75 faces. Both searches share their potentials and their rules for sites, and can miss the same path. These are calculated steps on ideal slabs, and no forecast of whether or where a film grows, even where the methods agree. A rule that we built on such steps called 22 of 50 published cases of selective deposition rightly (44%), where always saying “no selectivity” gets 25."], "members": [{"member": "Hf(NMe₂)₄ [tetrakis(dimethylamido)hafnium]", "r²SCAN+rVV10": -1.43, "rev-vdW-DF2": -0.99, "optB88-vdW": -1.47, "HSE06-D3(BJ)": -1.29, "ωB97M-V": -1.72}, {"member": "HfCl₄ [hafnium tetrachloride]", "r²SCAN+rVV10": -0.44, "rev-vdW-DF2": -0.38, "optB88-vdW": -0.58, "HSE06-D3(BJ)": -0.57, "ωB97M-V": -0.49}, {"member": "MoCl₅ [molybdenum pentachloride]", "note": "It binds more strongly beyond a barrier to its entry.", "r²SCAN+rVV10": -0.56, "rev-vdW-DF2": -0.47, "optB88-vdW": -0.7, "HSE06-D3(BJ)": -0.66}, {"member": "MoO₂Cl₂ [dichlorodioxomolybdenum]", "r²SCAN+rVV10": -0.89, "rev-vdW-DF2": -0.66, "optB88-vdW": -0.91, "HSE06-D3(BJ)": -0.93, "ωB97M-V": -0.98}, {"member": "Ru(EtCp)₂ [bis(ethylcyclopentadienyl)ruthenium]", "r²SCAN+rVV10": -0.64, "rev-vdW-DF2": -0.56, "optB88-vdW": -0.85, "HSE06-D3(BJ)": -0.69, "ωB97M-V": -0.74}, {"member": "Ru(tmm)(CO)₃ [tricarbonyl(trimethylenemethane)ruthenium]", "r²SCAN+rVV10": -0.52, "rev-vdW-DF2": -0.41, "optB88-vdW": -0.67, "HSE06-D3(BJ)": -0.55, "ωB97M-V": -0.58}], "agreement": {"margin": 0.1, "all methods": {"on_each_member's_sign": {"agree": 6, "disagree": 0}, "on_each_pair's_order": {"agree": 10, "disagree": 0, "too_close_to_tell": 5}}, "rev-vdW-DF2 against r²SCAN+rVV10": {"on_each_member's_sign": {"agree": 6, "disagree": 0}, "on_each_pair's_order": {"agree": 10, "disagree": 0, "too_close_to_tell": 5}, "mean_difference": 0.168, "mean_absolute_difference_as_percent_of_the_mean_size": 22.5, "mean_absolute_difference_in_changes_between_members_as_percent_of_their_mean_size": 38.6}, "optB88-vdW against r²SCAN+rVV10": {"on_each_member's_sign": {"agree": 6, "disagree": 0}, "on_each_pair's_order": {"agree": 11, "disagree": 0, "too_close_to_tell": 4}, "mean_difference": -0.117, "mean_absolute_difference_as_percent_of_the_mean_size": 15.6, "mean_absolute_difference_in_changes_between_members_as_percent_of_their_mean_size": 20.8}, "HSE06-D3(BJ) against r²SCAN+rVV10": {"on_each_member's_sign": {"agree": 6, "disagree": 0}, "on_each_pair's_order": {"agree": 11, "disagree": 0, "too_close_to_tell": 4}, "mean_difference": -0.035, "mean_absolute_difference_as_percent_of_the_mean_size": 10.9, "mean_absolute_difference_in_changes_between_members_as_percent_of_their_mean_size": 25.6}, "ωB97M-V against r²SCAN+rVV10": {"on_each_member's_sign": {"agree": 5, "disagree": 0}, "on_each_pair's_order": {"agree": 9, "disagree": 0, "too_close_to_tell": 1}, "mean_difference": -0.118, "mean_absolute_difference_as_percent_of_the_mean_size": 15.1, "mean_absolute_difference_in_changes_between_members_as_percent_of_their_mean_size": 22.1}}}, {"quantity": "the energy of the fastest reaction's top on the full layer, from the reactants, in eV"}, {"quantity": "the whole precursor's adsorption energy on the layer with one molecule missing, in eV", "methods_and_checks": ["Plane-wave PAW DFT on slabs in the DFT code. Learned potentials proposed the structures, r²SCAN+rVV10 converged them, and any other method is a single point on those. Energies have no zero-point terms. Each member has the fastest of its searched reactions, by transition-state theory at 250 °C and 10 Pa, so the sort can change along the series. A product can fall back until its by-product leaves, or until a further step uses it up, which is assumed to take a second. An H atom that splits off an arriving molecule on a metal is assumed not to return. The layer is one packing in a small periodic cell, on an ideal slab, and a missing molecule repeats in every cell. A real layer has a range of gaps, and boundaries and dirt, and can spread aside to make room. A co-reactant can also change it, as by hydrolysing a silane's remaining ligands. So these numbers don't say whether a real film grows. No barrier in a layer has been checked against a measurement. Forty cases on layers were searched again, from another seed and with twice the effort. In r²SCAN+rVV10, 76 bound states moved by 0.06 eV on average (5% of the binding), and three were lower by 0.2 to 0.9 eV. 126 reactions' tops moved by 0.15 eV (13% of their mean distance from the gas's level): 12 were lower by 0.2 to 1.3 eV, and 14 higher by 0.2 to 1.0. So the fastest rate at 250 °C moved over a hundredfold on 17 of 75 faces. Both searches share their potentials and their rules for sites, and can miss the same path. These are calculated steps on ideal slabs, and no forecast of whether or where a film grows, even where the methods agree. A rule that we built on such steps called 22 of 50 published cases of selective deposition rightly (44%), where always saying “no selectivity” gets 25."], "members": [{"member": "Hf(NMe₂)₄ [tetrakis(dimethylamido)hafnium]", "r²SCAN+rVV10": -1.99, "rev-vdW-DF2": -1.57, "optB88-vdW": -2.03, "HSE06-D3(BJ)": -1.91, "ωB97M-V": -2.24}, {"member": "HfCl₄ [hafnium tetrachloride]", "r²SCAN+rVV10": -1.37, "rev-vdW-DF2": -1.02, "optB88-vdW": -1.28, "HSE06-D3(BJ)": -1.41, "ωB97M-V": -1.56}, {"member": "MoCl₅ [molybdenum pentachloride]", "note": "It binds more strongly beyond a barrier to its entry.", "r²SCAN+rVV10": -1.17, "rev-vdW-DF2": -0.95, "optB88-vdW": -1.21, "HSE06-D3(BJ)": -1.27}, {"member": "MoO₂Cl₂ [dichlorodioxomolybdenum]", "r²SCAN+rVV10": -1.22, "rev-vdW-DF2": -0.9, "optB88-vdW": -1.16, "HSE06-D3(BJ)": -1.0, "ωB97M-V": -1.16}, {"member": "Ru(EtCp)₂ [bis(ethylcyclopentadienyl)ruthenium]", "r²SCAN+rVV10": -0.86, "rev-vdW-DF2": -0.71, "optB88-vdW": -1.06, "HSE06-D3(BJ)": -0.93, "ωB97M-V": -0.99}, {"member": "Ru(tmm)(CO)₃ [tricarbonyl(trimethylenemethane)ruthenium]", "r²SCAN+rVV10": -0.65, "rev-vdW-DF2": -0.54, "optB88-vdW": -0.8, "HSE06-D3(BJ)": -0.71, "ωB97M-V": -0.72}], "agreement": {"margin": 0.1, "all methods": {"on_each_member's_sign": {"agree": 6, "disagree": 0}, "on_each_pair's_order": {"agree": 12, "disagree": 0, "too_close_to_tell": 3}}, "rev-vdW-DF2 against r²SCAN+rVV10": {"on_each_member's_sign": {"agree": 6, "disagree": 0}, "on_each_pair's_order": {"agree": 13, "disagree": 0, "too_close_to_tell": 2}, "mean_difference": 0.262, "mean_absolute_difference_as_percent_of_the_mean_size": 21.6, "mean_absolute_difference_in_changes_between_members_as_percent_of_their_mean_size": 27.2}, "optB88-vdW against r²SCAN+rVV10": {"on_each_member's_sign": {"agree": 6, "disagree": 0}, "on_each_pair's_order": {"agree": 12, "disagree": 0, "too_close_to_tell": 3}, "mean_difference": -0.0467, "mean_absolute_difference_as_percent_of_the_mean_size": 8.0, "mean_absolute_difference_in_changes_between_members_as_percent_of_their_mean_size": 25.1}, "HSE06-D3(BJ) against r²SCAN+rVV10": {"on_each_member's_sign": {"agree": 6, "disagree": 0}, "on_each_pair's_order": {"agree": 13, "disagree": 0, "too_close_to_tell": 2}, "mean_difference": 0.005, "mean_absolute_difference_as_percent_of_the_mean_size": 7.9, "mean_absolute_difference_in_changes_between_members_as_percent_of_their_mean_size": 25.0}, "ωB97M-V against r²SCAN+rVV10": {"on_each_member's_sign": {"agree": 5, "disagree": 0}, "on_each_pair's_order": {"agree": 10, "disagree": 0}, "mean_difference": -0.116, "mean_absolute_difference_as_percent_of_the_mean_size": 11.5, "mean_absolute_difference_in_changes_between_members_as_percent_of_their_mean_size": 23.2}}}, {"quantity": "the energy of the fastest reaction's top on the layer with one molecule missing, from the reactants, in eV"}]}